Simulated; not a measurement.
{"material": "Ibam SiS₂(010) on P4mm BaTiO₃(100)", "family": "junctions of semiconductors and insulators", "design": {"substrate": "BaTiO3", "film": "SiS2", "fit": 1}, "method": "One abrupt interface between two stoichiometric slabs in vacuum, at 0 K, with the film strained to the substrate. Each crystal was relaxed beforehand in r²SCAN+rVV10 in VASP. The learned potential PET-MAD ranked its faces and endings, and with D3 chose the arrangement, and but for a ferromagnet set the film's thinning and inner displacements and each slab's far face, which DFT holds as they are. r²SCAN+rVV10 in our DFT code (PAW, 480 eV, dipole correction) relaxed up to 6 Å on each side of the interface, and the same atoms of each slab alone, for up to three pairs of endings. The values are those of the pair with the highest work of separation less what its two cuts cost in the potential. Band edges are those of the unstrained bulk crystals in HSE06, plus any spin–orbit shift from r²SCAN in VASP, lined up by the atoms' potentials in each slab's middle, and followed to the interface along any field there.", "check_against_measurements": {"summary": "The valence offsets were compared with published measurements on 103 pairs, whatever face was measured, and the conduction offsets on 40, many of them derived from measured gaps. They were 0.91 and 0.93 eV off (root mean square). Half of the valence offsets were within 0.38 eV, but 19 missed by over 1 eV, and the worst by 3.9 eV. Sorted afterwards, those with a face that is said to be made neutral by a partly filled plane, or with a warning of a field, did no better than predicting no change, and those with a gap of over 6 eV were about 1.2 eV off. The work and the dipole are unchecked. About a fifth of the library was added after this comparison: most of its magnets, ordered alloys and semimetals, every crystal of over 24 atoms, and those with Pr, Nd or a noble gas.", "properties": {"valence offset": {"bar": "missed, with a mean error in a change of 0.92 eV, against a bar of 0.35 and 1.76 for predicting no change", "least_change_taken_as_resolved": "0.95 eV"}, "conduction offset": {"bar": "missed, with a mean error in a change of 0.70 eV, against a bar of 0.35 and 1.42 for predicting no change", "least_change_taken_as_resolved": "0.95 eV"}}}, "known_limit": "Where a line on other endings gives only their values, their warnings weren't printed. Such an ending may have a field, charge in its bands, next to no gap or rearranged atoms, as about half of those in a test of junctions did. Our DFT code often warns that a k-mesh, which is shifted off Γ, lacks the crystal's symmetry. For 107 bulk crystals with that warning, the HSE06 gaps were within 0.1 eV of VASP's. Its effect on the slabs is untested.", "warnings": ["Nothing tests whether the two crystals would react, or whether this interface could be grown. Other faces, endings or oxygen contents can give very different values."], "substrate": {"formula": "BaTiO3", "space_group": "P4mm", "lattice_lengths_A": [3.976, 3.976, 4.038], "face": "(100)", "cells_in_the_ending": 1, "outer_planes_before_relaxing": "TiO₂, BaO at 2.0 Å", "hse06_gap_eV": 3.28, "spin_orbit_coupling_included": true, "bare_ionisation_energy_eV": 7.45, "bare_electron_affinity_eV": 4.17}, "film": {"formula": "SiS2", "space_group": "Ibam", "lattice_lengths_A": [5.58, 9.494, 5.525], "face": "(010)", "cells_in_the_ending": 1, "outer_planes_before_relaxing": "S₂, Si₂ at 1.1 Å, S₂ at 2.3 Å", "hse06_gap_eV": 3.88, "spin_orbit_coupling_included": false, "bare_ionisation_energy_eV": 6.93, "bare_electron_affinity_eV": 3.05}, "fit": "1 cell of SiS₂(010) on 2 of BaTiO₃(100), with [100] along [011], in 32.1 Å² and 74 atoms; the film is strained by +3.0% and +1.1% in the plane and −2.5% along its normal", "values": {"valence_offset_eV": -0.52, "conduction_offset_eV": 0.08, "work_of_separation_J_per_m2": 0.44, "shortest_distance_across_A": 2.79, "interface_dipole_eV": -1.04, "alignment": "between types I and II, as the two conduction edges are nearly level"}, "standard_errors": {"work_of_separation_J_per_m2": 0.09, "valence_offset_eV": 1.09, "conduction_offset_eV": 1.09, "interface_dipole_eV": 0.73, "shortest_distance_across_A": 0.4}, "definitions": {"valence_offset_eV": "The film's valence edge less the substrate's.", "conduction_offset_eV": "The film's conduction edge less the substrate's.", "work_of_separation_J_per_m2": "The energy to part the interface into two relaxed slabs, with the film still strained.", "shortest_distance_across_A": "The shortest distance between an atom of the substrate and one of the film.", "interface_dipole_eV": "How far joining raises the film's levels against the substrate's, from where a common vacuum level puts them.", "standard_errors": "Rough allowances for tied endings, a field in a slab or charge in r²SCAN's bands. They aren't statistical, and leave out the method's own error."}, "search": ["the learned potential PET-MAD, with D3's dispersion, relaxed 32 placings of 2 pairs of endings, and has a work of separation of 0.47 J/m² for this one", "BaTiO₃ ends, before relaxing and in one cell of its face, in TiO₂, BaO at 2.0 Å", "SiS₂ ends, before relaxing and in one cell of its face, in S₂, Si₂ at 1.1 Å, S₂ at 2.3 Å"], "other_endings": ["in the same DFT with BaTiO₃ ending in BaO, TiO₂ at 2.0 Å, which ranks 0.17 J/m² behind: valence offset −2.69 eV, conduction offset −2.10 eV, dipole +0.41 eV and work of separation 0.25 J/m²", "another pair of endings ties with the first, in this ranking or in the potential's alone, so its values could have come first"], "bonding": "shortest distance across 2.79 Å (S–Ti, the film's atom first); contacts within 1.17 times their covalent radii and 0.7 Å of both atoms' shortest: S–Ti 6.2 per nm² at 2.79–2.80 Å", "structure": {"cell_A": [[3.976, 4.038, 0.0], [-3.976, 4.038, 0.0], [0.0, 0.0, 50.4]], "symbols": "Ba O Ti O O Ba O Ti O O Ba O Ti O O Ba O Ti O O Ba O Ti O O Ba O Ti O O Ba O Ti O O Ba O Ti O O Ba O Ti O O Ba O Ti O O S S Si Si S S S S Si Si S S S S Si Si S S S S Si Si S S", "substrate_atoms": 50, "positions_from_the_learned_potential_A": [[0.01, 0.02, 6.9], [-2.0, 6.01, 6.86], [2.0, 2.07, 8.75], [1.99, 3.97, 8.76], [-0.01, 1.98, 8.77], [0.0, 0.01, 10.81], [-1.99, 6.01, 10.8], [1.99, 2.09, 12.77], [1.99, 3.95, 12.77], [-0.0, 1.97, 12.77], [-0.0, 0.01, 14.76], [-1.99, 6.01, 14.76], [1.99, 2.09, 16.75], [1.99, 3.95, 16.75], [-0.0, 1.97, 16.75], [-0.0, 0.01, 18.73], [-1.99, 6.01, 18.73], [1.91, 2.1, 20.72], [2.01, 3.94, 20.72], [0.05, 1.97, 20.71], [3.96, 4.06, 22.78], [-1.97, 6.0, 22.7], [1.91, 2.12, 24.61], [2.02, 3.91, 24.66], [0.1, 1.94, 24.73], [0.01, 4.06, 6.9], [1.98, 6.01, 6.86], [-1.97, 2.07, 8.75], [-1.99, 3.97, 8.76], [-0.01, 6.02, 8.77], [0.0, 4.05, 10.81], [1.99, 6.01, 10.8], [-1.99, 2.09, 12.77], [-1.99, 3.95, 12.77], [-0.0, 6.01, 12.77], [-0.0, 4.05, 14.76], [1.99, 6.01, 14.76], [-1.99, 2.09, 16.75], [-1.99, 3.95, 16.75], [-0.0, 6.01, 16.75], [-0.0, 4.05, 18.73], [1.99, 6.01, 18.73], [-2.06, 2.1, 20.72], [-1.97, 3.94, 20.71], [0.05, 6.0, 20.72], [-0.03, 4.05, 22.78], [2.02, 6.02, 22.7], [1.89, 6.14, 24.61], [-1.95, 3.89, 24.72], [0.08, 5.99, 24.67], [-0.09, 3.69, 43.54], [-3.7, 4.11, 43.53], [-1.89, 3.9, 42.4], [0.1, 1.88, 42.4], [-1.72, 2.08, 41.28], [-2.06, 5.72, 41.28], [-0.07, 7.75, 38.78], [0.26, 4.09, 38.78], [2.09, 3.9, 37.68], [0.1, 5.92, 37.68], [-1.73, 6.11, 36.58], [1.93, 5.74, 36.58], [-0.07, 3.72, 34.16], [-3.72, 4.09, 34.15], [-1.89, 3.9, 33.05], [0.1, 1.89, 33.05], [-1.73, 2.07, 31.95], [-2.05, 5.74, 31.95], [-0.07, 7.75, 29.53], [0.27, 4.11, 29.53], [2.09, 3.9, 28.42], [0.11, 5.93, 28.42], [-1.78, 6.06, 27.39], [1.98, 5.79, 27.39]], "relaxed_positions_A": [[0.01, 0.02, 6.9], [-2.0, 6.01, 6.86], [2.0, 2.07, 8.75], [1.99, 3.97, 8.76], [-0.01, 1.98, 8.77], [0.0, 0.01, 10.81], [-1.99, 6.01, 10.8], [1.99, 2.09, 12.77], [1.99, 3.95, 12.77], [0.0, 1.97, 12.77], [0.0, 0.01, 14.76], [-1.99, 6.01, 14.76], [1.99, 2.09, 16.75], [1.99, 3.95, 16.75], [0.0, 1.97, 16.75], [0.0, 0.01, 18.73], [-1.99, 6.01, 18.73], [1.92, 2.1, 20.71], [2.01, 3.94, 20.72], [0.04, 1.97, 20.72], [3.96, 4.05, 22.78], [-1.97, 5.99, 22.71], [1.91, 2.11, 24.6], [2.02, 3.9, 24.67], [0.09, 1.93, 24.73], [0.01, 4.06, 6.9], [1.98, 6.01, 6.86], [-1.97, 2.07, 8.75], [-1.99, 3.97, 8.76], [-0.01, 6.02, 8.77], [0.0, 4.05, 10.81], [1.99, 6.01, 10.8], [-1.99, 2.09, 12.77], [-1.99, 3.95, 12.77], [0.0, 6.01, 12.77], [0.0, 4.05, 14.76], [1.99, 6.01, 14.76], [-1.99, 2.09, 16.75], [-1.99, 3.95, 16.75], [0.0, 6.01, 16.75], [0.0, 4.05, 18.73], [1.99, 6.01, 18.73], [-2.05, 2.1, 20.7], [-1.97, 3.94, 20.72], [0.04, 6.0, 20.72], [-0.02, 4.05, 22.78], [2.02, 6.01, 22.71], [1.91, 6.14, 24.6], [-1.94, 3.89, 24.72], [0.08, 5.98, 24.69], [-0.1, 3.69, 43.52], [-3.71, 4.11, 43.51], [-1.9, 3.9, 42.38], [0.09, 1.88, 42.38], [-1.73, 2.08, 41.26], [-2.07, 5.72, 41.26], [-0.07, 7.76, 38.76], [0.25, 4.1, 38.75], [2.08, 3.91, 37.65], [0.09, 5.93, 37.66], [-1.73, 6.11, 36.55], [1.92, 5.74, 36.55], [-0.07, 3.72, 34.13], [-3.72, 4.1, 34.13], [-1.9, 3.91, 33.03], [0.09, 1.89, 33.03], [-1.73, 2.08, 31.93], [-2.06, 5.74, 31.93], [-0.08, 7.75, 29.49], [0.26, 4.1, 29.5], [2.08, 3.9, 28.39], [0.1, 5.92, 28.39], [-1.79, 6.05, 27.37], [1.98, 5.79, 27.37]], "largest_force_eV_per_A": 0.047}, "run_times": ["structure search with the learned potential PET-MAD and D3 (74 atoms): 210 s on 16 vCPUs (AMD EPYC).", "r²SCAN+rVV10 potentials and edges of a bulk crystal in our DFT code, 2 runs (5 to 6 atoms): 4 to 7 s each on 16 vCPUs (AMD EPYC, Intel Xeon).", "HSE06 band edges of a bulk crystal in our DFT code, 2 runs (5 to 6 atoms): 7 to 14 s each on 16 vCPUs (AMD EPYC, Intel Xeon).", "r²SCAN+rVV10 relaxation of a slab in our DFT code, 5 runs (24 to 74 atoms): 13 to 281 s each on 16 vCPUs (AMD EPYC, Intel Xeon).", "r²SCAN+rVV10 single point of a slab in our DFT code, 5 runs (24 to 74 atoms): 29 to 241 s each on 16 vCPUs (AMD EPYC, Intel Xeon)."]}